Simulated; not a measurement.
{"material": "Fm-3m Pt(111) on Fm-3m MnS(100)", "family": "metals on semiconductors and insulators", "design": {"substrate": "MnS", "film": "Pt", "fit": 1}, "method": "One abrupt interface between two stoichiometric slabs in vacuum, at 0 K, with the film strained to the substrate. Indices are on the axes of each space group's standard setting. Each crystal was relaxed beforehand in r²SCAN+rVV10 in VASP. The learned potential PET-MAD ranked its faces and endings, and with D3 chose the arrangement, and but for magnetic metals and some other magnets set the film's thinning and inner displacements and each slab's far face, which DFT holds as they are. r²SCAN+rVV10 in our DFT code (PAW, 480 eV, dipole correction) relaxed up to 6 Å on each side of the interface, and the same atoms of each slab alone, for up to three pairs of endings. The values are those of the pair with the highest work of separation less the cost of its two cuts, which is the potential's less what the bare slabs gain in DFT. Band edges are those of the unstrained bulk crystals in HSE06, plus any spin–orbit shift from r²SCAN in VASP, lined up by the atoms' potentials in each slab's middle, and followed to the interface along any field there.", "check_against_measurements": {"summary": "The barriers were compared with published measurements on 249 pairs, whatever face was measured and with a pair's two barriers related by its measured gap, and were 0.45 eV off for electrons and 0.53 for holes (root mean square), with the largest misses on wide gaps. Their differences between two substrates under one metal beat predicting none, though for electrons only narrowly without the gaps of over 5 eV, but those between two metals on one substrate didn't: they were 0.44 eV off against 0.38, though 70% of those measured at 0.2 eV or more had the right sign. The works were compared with those of 62 pairs, mostly from liquid drops on ceramics or glass and then raised by 28% (the median by which the solid metals' calculated surface energies exceed their liquids' measured surface tensions), and were 0.76 J/m² too high on average, most of all on nitrides, SiC and diamond, and their differences were worse than predicting none (1.04 against 0.54 J/m²). The dipole is unchecked. Where two metals' barriers were calculated to differ by 0.65 eV or more, the measured difference was typically a third of that, so a ranking of metals is the calculation's, and may not hold in real contacts. The 25 electron barriers that were calculated at 0.6 eV or less, with 1.5 eV or more for holes, were 0.5 eV too low on average. About a fifth of the library was added after this comparison: most of its magnets, ordered alloys and semimetals, every crystal of over 24 atoms, and those with Pr, Nd or a noble gas. Eleven electron barriers with those metals, seven of them Cr's, were then 0.77 eV off, or 0.43 without Cr on BN, which was 2.2 eV too low. Three more were stopped unfinished.", "properties": {"electron barrier": {"bar": "missed, with an error in a change of substrate of 0.63 eV, against a bar of 0.40 and 1.31 for predicting no change", "least_change_taken_as_resolved": "0.65 eV"}, "hole barrier": {"bar": "missed, with an error in a change of substrate of 0.80 eV, against a bar of 0.40 and 1.71 for predicting no change", "least_change_taken_as_resolved": "0.8 eV"}}, "failed": {"a barrier's change between two metals on one substrate": "an error of 0.44 eV, against a bar of 0.40 and 0.38 for predicting no change", "work of separation": "an error in a change of 1.04 J/m², against a bar of 0.45 and 0.54 for predicting no change"}}, "known_limit": "Against measurements of liquid metals on crystals with a gap, this method's works of separation did worse than predicting no change. They are those of ideal, clean faces, and can be many times the measured ones, above all on diamond, SiC and nitrides. Our DFT code often warns that a k-mesh, which is shifted off Γ, lacks the crystal's symmetry. For 107 bulk crystals with that warning, the HSE06 gaps were within 0.1 eV of VASP's. Its effect on the slabs is untested.", "warnings": ["HSE06 can miss a magnet's gap by over 1 eV. It makes those of iron(III)'s and chromium(III)'s oxides too wide, and those of manganese(II)'s compounds too narrow.", "Nothing tests how far the two crystals would react in time, or whether this interface could be grown. Other faces, endings or oxygen contents can give very different values."], "substrate": {"formula": "MnS", "space_group": "Fm-3m", "lattice_lengths_A": [5.145, 5.145, 5.145], "face": "(100)", "cells_in_the_ending": 1, "outer_planes_before_relaxing": "Mn₂S₂, Mn₂S₂ at 2.6 Å", "on_the_relaxed_bare_face": "each element's outermost atom lies at a depth of 0.0 Å for S and 0.2 Å for Mn", "space_group_note": "The group is that without the spins. The cell was relaxed in a magnetic order of lower symmetry.", "hse06_gap_eV": 2.82, "r2scan_rvv10_gap_without_spin_orbit_coupling_eV": 1.64, "spin_orbit_coupling_included": false, "bare_ionisation_energy_eV": 5.32, "bare_electron_affinity_eV": 2.5}, "film": {"formula": "Pt", "space_group": "Fm-3m", "lattice_lengths_A": [3.935, 3.935, 3.935], "face": "(111)", "cells_in_the_ending": 1, "outer_planes_before_relaxing": "Pt, Pt at 2.3 Å", "note": "The lattice lengths are the unstrained crystal's, and the bare levels the strained film's.", "bare_work_function_eV": 5.85}, "fit": "12 cells of Pt(111) on 3 of MnS(100), with [10-1] along [01-3], in 79.4 Å² and 156 atoms; the film is strained by +2.7% and −3.9% in the plane and +0.9% along its normal", "values": {"electron_barrier_eV": 1.66, "hole_barrier_eV": 1.16, "work_of_separation_J_per_m2": 1.78, "shortest_distance_across_A": 2.37, "interface_dipole_eV": 1.68}, "standard_errors": {}, "definitions": {"electron_barrier_eV": "The substrate's conduction edge less the Fermi level.", "hole_barrier_eV": "The Fermi level less the substrate's valence edge.", "work_of_separation_J_per_m2": "The energy to part the interface into two relaxed slabs, with the film still strained.", "shortest_distance_across_A": "The shortest distance between an atom of the substrate and one of the film.", "interface_dipole_eV": "How far joining raises the film's levels against the substrate's, from where a common vacuum level puts them."}, "search": ["the learned potential PET-MAD, with D3's dispersion, relaxed 32 placings, and has a work of separation of 1.56 J/m² for this one", "MnS ends, before relaxing and in one cell of its face, in Mn₂S₂, Mn₂S₂ at 2.6 Å", "the potential has no spin, and was given Mg in place of Mn"], "other_endings": [], "bonding": "shortest distance across 2.37 Å (Pt–S, the film's atom first); contacts within 1.17 times their covalent radii and 0.7 Å of both atoms' shortest: Pt–S 7.6 per nm² at 2.37–2.47 Å, Pt–Mn 15.1 per nm² at 2.59–3.08 Å", "magnetism": ["bulk MnS is antiferromagnetic, with 4.3 µB on Mn, which came lowest from 3 collinear starts in VASP's r²SCAN before it was relaxed, by 76 meV for each magnetic atom; longer and non-collinear orders weren't tried, and the real crystal's may differ", "in our DFT code's spheres, which differ from VASP's, its magnetic atoms nearest the interface have 4.1 to 4.2 µB on Mn, against 4.3 µB on Mn at the bare face; inside the slab they have 4.3 µB on Mn", "MnS's cells are counted as magnetic ones, and its slab's moments needn't cancel", "with spins started as in the bulk, the joined cell has 14.6 µB, and its parts 0.0"], "moments_of_the_structures_atoms_bohr_magnetons": [4.29, 0.03, -4.29, -0.03, 4.3, -0.01, -4.3, 0.01, 4.29, 0.0, -4.29, -0.0, 4.28, -0.0, -4.28, 0.0, 4.28, 0.0, -4.29, -0.0, 4.25, 0.0, -4.26, -0.0, 4.14, 0.0, -4.16, 0.01, 4.29, 0.03, -4.29, -0.03, 4.3, -0.01, -4.3, 0.01, 4.29, 0.0, -4.29, -0.0, 4.28, 0.0, -4.28, 0.0, 4.29, -0.0, -4.29, -0.0, 4.28, -0.0, -4.26, 0.0, 4.18, 0.01, -4.24, 0.0, 4.29, 0.03, -4.29, -0.03, 4.3, -0.01, -4.3, 0.01, 4.29, 0.0, -4.29, -0.0, 4.28, -0.0, -4.28, 0.0, 4.28, 0.0, -4.28, 0.0, 4.27, -0.0, -4.26, -0.0, 4.17, 0.01, -4.16, 0.0, 0.18, 0.3, 0.26, 0.22, 0.15, 0.04, 0.19, 0.27, 0.31, 0.24, 0.16, 0.13, 0.16, 0.29, 0.27, 0.24, 0.18, 0.05, 0.16, 0.29, 0.26, 0.25, 0.22, 0.04, 0.17, 0.31, 0.27, 0.23, 0.14, 0.12, 0.2, 0.3, 0.3, 0.21, 0.19, 0.04, 0.17, 0.25, 0.29, 0.28, 0.15, 0.06, 0.16, 0.25, 0.26, 0.24, 0.18, 0.1, 0.2, 0.27, 0.31, 0.25, 0.18, 0.06, 0.17, 0.32, 0.29, 0.26, 0.15, 0.08, 0.19, 0.27, 0.29, 0.22, 0.24, 0.03, 0.18, 0.25, 0.29, 0.29, 0.17, 0.04], "structure": {"cell_A": [[3.646, 7.261, 0.0], [-7.292, 7.261, 0.0], [0.0, 0.0, 43.2]], "symbols": "Mn S Mn S Mn S Mn S Mn S Mn S Mn S Mn S Mn S Mn S Mn S Mn S Mn S Mn S Mn S Mn S Mn S Mn S Mn S Mn S Mn S Mn S Mn S Mn S Mn S Mn S Mn S Mn S Mn S Mn S Mn S Mn S Mn S Mn S Mn S Mn S Mn S Mn S Mn S Mn S Mn S Mn S Pt Pt Pt Pt Pt Pt Pt Pt Pt Pt Pt Pt Pt Pt Pt Pt Pt Pt Pt Pt Pt Pt Pt Pt Pt Pt Pt Pt Pt Pt Pt Pt Pt Pt Pt Pt Pt Pt Pt Pt Pt Pt Pt Pt Pt Pt Pt Pt Pt Pt Pt Pt Pt Pt Pt Pt Pt Pt Pt Pt Pt Pt Pt Pt Pt Pt Pt Pt Pt Pt Pt Pt", "substrate_atoms": 84, "positions_from_the_learned_potential_A": [[-3.65, 10.83, 7.03], [-1.82, 12.64, 6.84], [-3.65, 14.46, 7.03], [-1.82, 9.01, 6.84], [-1.82, 12.64, 9.46], [-3.65, 14.46, 9.55], [-1.82, 9.02, 9.46], [-3.65, 10.83, 9.55], [-3.65, 14.46, 12.12], [-1.82, 9.01, 12.12], [-3.65, 10.83, 12.12], [-1.82, 12.64, 12.12], [-1.82, 9.03, 14.69], [-3.65, 10.84, 14.69], [-1.82, 12.66, 14.69], [-3.65, 14.48, 14.69], [-3.65, 10.86, 17.27], [-1.82, 12.68, 17.27], [-3.65, 14.49, 17.27], [-1.82, 9.05, 17.27], [-1.83, 12.7, 19.8], [-3.65, 14.52, 19.89], [-1.81, 9.03, 19.8], [-3.64, 10.86, 19.88], [-3.65, 7.23, 22.39], [-1.81, 9.03, 22.44], [-3.65, 10.87, 22.45], [-1.84, 12.67, 22.41], [-0.0, 3.57, 7.03], [1.82, 5.38, 6.84], [-0.0, 7.2, 7.03], [-5.47, 9.01, 6.84], [1.82, 5.38, 9.46], [-0.0, 7.2, 9.55], [-5.47, 9.02, 9.46], [-0.0, 3.57, 9.55], [0.0, 7.2, 12.12], [-5.47, 9.01, 12.12], [0.0, 3.57, 12.12], [1.82, 5.38, 12.12], [-5.47, 9.03, 14.69], [0.0, 3.58, 14.69], [1.82, 5.4, 14.69], [0.0, 7.21, 14.69], [0.0, 3.6, 17.27], [1.82, 5.41, 17.27], [-0.0, 7.23, 17.27], [-5.47, 9.05, 17.27], [1.84, 5.42, 19.84], [0.0, 7.2, 19.89], [-5.46, 9.05, 19.82], [0.0, 3.6, 20.0], [-7.26, 7.26, 22.48], [-5.41, 9.03, 22.5], [0.0, 3.59, 22.65], [1.86, 5.44, 22.53], [-0.0, 10.83, 7.03], [-1.82, 5.38, 6.84], [-3.65, 7.2, 7.03], [1.82, 9.01, 6.84], [-1.82, 5.38, 9.46], [-3.65, 7.2, 9.55], [1.82, 9.02, 9.46], [-0.0, 10.83, 9.55], [-3.65, 7.2, 12.12], [1.82, 9.01, 12.12], [0.0, 10.83, 12.12], [-1.82, 5.38, 12.12], [1.82, 9.03, 14.69], [-0.0, 10.84, 14.69], [-1.82, 5.4, 14.69], [-3.65, 7.21, 14.69], [-0.0, 10.86, 17.27], [-1.82, 5.41, 17.27], [-3.65, 7.23, 17.27], [1.82, 9.05, 17.27], [-1.83, 5.41, 19.83], [-3.64, 7.23, 19.85], [1.81, 9.04, 19.83], [-0.0, 10.86, 19.88], [-0.02, 7.21, 22.49], [1.79, 9.01, 22.5], [0.0, 10.84, 22.44], [-1.88, 5.43, 22.52], [0.32, 2.91, 36.36], [0.17, 4.48, 34.05], [0.33, 1.23, 31.79], [0.19, 2.81, 29.57], [-0.01, 4.47, 27.36], [1.36, 3.64, 25.12], [-1.2, 5.33, 36.36], [-1.35, 6.91, 34.05], [-1.19, 3.65, 31.79], [-1.37, 5.27, 29.54], [-1.53, 6.9, 27.18], [-0.1, 6.09, 25.03], [-2.72, 7.75, 36.36], [-2.87, 9.33, 34.05], [-2.71, 6.07, 31.79], [-2.88, 7.65, 29.46], [-3.02, 9.22, 27.19], [-1.72, 8.55, 24.77], [-4.24, 10.17, 36.36], [-4.39, 11.75, 34.05], [-4.23, 8.49, 31.79], [-4.37, 10.04, 29.54], [-4.56, 11.68, 27.34], [-3.2, 10.91, 25.07], [2.75, 7.75, 36.36], [-1.04, 2.06, 34.05], [2.76, 6.07, 31.79], [2.62, 7.65, 29.49], [-1.19, 2.02, 27.32], [0.12, 1.24, 25.04], [-2.41, 2.91, 36.36], [-2.56, 4.48, 34.05], [1.24, 8.49, 31.79], [-2.56, 2.82, 29.54], [-2.75, 4.48, 27.32], [-1.34, 3.65, 25.11], [-3.93, 5.33, 36.36], [-4.08, 6.91, 34.05], [-0.28, 10.91, 31.79], [-4.11, 5.26, 29.53], [-4.23, 6.83, 26.98], [-2.78, 6.02, 24.74], [-5.45, 7.75, 36.36], [-5.6, 9.33, 34.05], [-5.45, 6.07, 31.79], [-5.59, 7.62, 29.46], [-5.74, 9.22, 27.29], [-4.51, 8.53, 24.72], [1.54, 5.33, 36.36], [1.39, 6.91, 34.05], [1.54, 3.65, 31.79], [1.37, 5.25, 29.55], [1.25, 6.89, 27.21], [2.6, 6.02, 24.79], [0.02, 7.75, 36.36], [-0.13, 9.33, 34.05], [0.02, 6.07, 31.79], [-0.14, 7.68, 29.5], [-0.26, 9.24, 27.19], [1.08, 8.55, 24.79], [-1.5, 10.17, 36.36], [-1.65, 11.75, 34.05], [-1.5, 8.49, 31.79], [-1.64, 10.06, 29.52], [-1.82, 11.69, 27.32], [-0.44, 10.92, 25.06], [-3.02, 12.59, 36.36], [-6.82, 6.91, 34.05], [-3.01, 10.91, 31.79], [-3.19, 12.5, 29.53], [-3.31, 14.03, 27.1], [-5.55, 6.0, 24.72]], "relaxed_positions_A": [[-3.65, 10.83, 7.03], [-1.82, 12.64, 6.84], [-3.65, 14.46, 7.03], [-1.82, 9.01, 6.84], [-1.82, 12.64, 9.46], [-3.65, 14.46, 9.55], [-1.82, 9.02, 9.46], [-3.65, 10.83, 9.55], [-3.65, 14.46, 12.12], [-1.82, 9.01, 12.12], [-3.65, 10.83, 12.12], [-1.82, 12.64, 12.12], [-1.82, 9.03, 14.69], [-3.65, 10.84, 14.69], [-1.82, 12.66, 14.69], [-3.65, 14.48, 14.69], [-3.65, 10.86, 17.27], [-1.82, 12.68, 17.27], [-3.65, 14.49, 17.27], [-1.82, 9.05, 17.27], [-1.84, 12.7, 19.82], [-3.65, 14.52, 19.87], [-1.81, 9.02, 19.84], [-3.63, 10.86, 19.85], [-3.66, 7.25, 22.41], [-1.8, 9.03, 22.4], [-3.64, 10.89, 22.47], [-1.85, 12.68, 22.36], [-0.0, 3.57, 7.03], [1.82, 5.38, 6.84], [-0.0, 7.2, 7.03], [-5.47, 9.01, 6.84], [1.82, 5.38, 9.46], [-0.0, 7.2, 9.55], [-5.47, 9.02, 9.46], [-0.0, 3.57, 9.55], [0.0, 7.2, 12.12], [-5.47, 9.01, 12.12], [0.0, 3.57, 12.12], [1.82, 5.38, 12.12], [-5.47, 9.03, 14.69], [0.0, 3.58, 14.69], [1.82, 5.4, 14.69], [0.0, 7.21, 14.69], [0.0, 3.6, 17.27], [1.82, 5.41, 17.27], [0.0, 7.23, 17.27], [-5.47, 9.05, 17.27], [1.84, 5.42, 19.88], [0.0, 7.2, 19.87], [-5.47, 9.06, 19.86], [0.0, 3.6, 19.95], [-7.26, 7.31, 22.54], [-5.39, 9.06, 22.43], [0.0, 3.59, 22.75], [1.86, 5.44, 22.48], [-0.0, 10.83, 7.03], [-1.82, 5.38, 6.84], [-3.65, 7.2, 7.03], [1.82, 9.01, 6.84], [-1.82, 5.38, 9.46], [-3.65, 7.2, 9.55], [1.82, 9.02, 9.46], [-0.0, 10.83, 9.55], [-3.65, 7.2, 12.12], [1.82, 9.01, 12.12], [0.0, 10.83, 12.12], [-1.82, 5.38, 12.12], [1.82, 9.03, 14.69], [0.0, 10.84, 14.69], [-1.82, 5.4, 14.69], [-3.65, 7.21, 14.69], [0.0, 10.86, 17.27], [-1.82, 5.41, 17.27], [-3.65, 7.23, 17.27], [1.82, 9.05, 17.27], [-1.82, 5.4, 19.86], [-3.64, 7.23, 19.83], [1.82, 9.04, 19.87], [-0.01, 10.86, 19.85], [-0.03, 7.2, 22.55], [1.77, 9.02, 22.46], [-0.01, 10.87, 22.47], [-1.88, 5.43, 22.46], [0.34, 2.87, 36.31], [0.19, 4.45, 34.01], [0.35, 1.19, 31.74], [0.2, 2.8, 29.53], [-0.01, 4.47, 27.33], [1.34, 3.64, 25.09], [-1.18, 5.29, 36.31], [-1.33, 6.87, 34.01], [-1.17, 3.61, 31.74], [-1.36, 5.27, 29.51], [-1.53, 6.9, 27.17], [-0.1, 6.09, 25.01], [-2.7, 7.71, 36.31], [-2.84, 9.29, 34.01], [-2.69, 6.03, 31.74], [-2.88, 7.65, 29.42], [-3.01, 9.23, 27.16], [-1.74, 8.54, 24.74], [-4.21, 10.13, 36.31], [-4.36, 11.71, 34.01], [-4.21, 8.45, 31.74], [-4.35, 10.04, 29.5], [-4.56, 11.69, 27.3], [-3.21, 10.9, 25.03], [2.77, 7.71, 36.31], [-1.02, 2.03, 34.01], [2.78, 6.03, 31.74], [2.64, 7.64, 29.47], [-1.18, 2.02, 27.29], [0.1, 1.24, 24.99], [-2.39, 2.87, 36.31], [-2.54, 4.45, 34.01], [1.26, 8.45, 31.74], [-2.55, 2.83, 29.5], [-2.75, 4.5, 27.28], [-1.36, 3.66, 25.07], [-3.91, 5.29, 36.31], [-4.06, 6.87, 34.01], [-0.26, 10.87, 31.74], [-4.09, 5.26, 29.49], [-4.24, 6.85, 26.92], [-2.78, 6.01, 24.68], [-5.43, 7.71, 36.31], [-5.58, 9.29, 34.01], [-5.42, 6.03, 31.74], [-5.58, 7.6, 29.41], [-5.73, 9.23, 27.27], [-4.53, 8.54, 24.68], [1.56, 5.29, 36.31], [1.41, 6.87, 34.01], [1.56, 3.61, 31.74], [1.39, 5.25, 29.52], [1.26, 6.88, 27.22], [2.6, 6.02, 24.75], [0.04, 7.71, 36.31], [-0.11, 9.29, 34.01], [0.05, 6.03, 31.74], [-0.13, 7.67, 29.48], [-0.25, 9.25, 27.18], [1.07, 8.54, 24.78], [-1.48, 10.13, 36.31], [-1.63, 11.71, 34.01], [-1.47, 8.45, 31.74], [-1.63, 10.05, 29.47], [-1.82, 11.71, 27.27], [-0.45, 10.91, 25.02], [-3.0, 12.55, 36.31], [-6.79, 6.87, 34.01], [-2.99, 10.87, 31.74], [-3.17, 12.49, 29.5], [-3.32, 14.04, 27.08], [-5.55, 6.0, 24.66]], "largest_force_eV_per_A": 0.068}, "run_times": ["structure search with the learned potential PET-MAD and D3 (156 atoms): 153 s on 16 vCPUs (Intel Xeon).", "r²SCAN+rVV10 potentials and edges of a bulk crystal in our DFT code (4 atoms): 8 s on 16 vCPUs (AMD EPYC).", "HSE06 band edges of a bulk crystal in our DFT code (4 atoms): 10 s on 16 vCPUs (Intel Xeon).", "r²SCAN+rVV10 relaxation of a slab in our DFT code, 3 runs (72 to 156 atoms): 113 to 1,914 s each on 16 vCPUs (Intel Xeon).", "r²SCAN+rVV10 single point of a slab in our DFT code (156 atoms): 584 s on 60 vCPUs (AMD EPYC).", "r²SCAN+rVV10 single point of a slab in our DFT code, 2 runs (72 to 84 atoms): 188 to 212 s each on 16 vCPUs (Intel Xeon)."]}